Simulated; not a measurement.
{"material": "P6₃/mmc Sm(0001) on R3c LiTaO₃(11-20)", "family": "metals on semiconductors and insulators", "design": {"substrate": "LiTaO3", "film": "Sm", "fit": 1}, "method": "One abrupt interface between two stoichiometric slabs in vacuum, at 0 K, with the film strained to the substrate. Indices are on the axes of each space group's standard setting. Each crystal was relaxed beforehand in r²SCAN+rVV10 in VASP. The learned potential PET-MAD ranked its faces and endings, and with D3 chose the arrangement, and but for magnetic metals and some other magnets set the film's thinning and inner displacements and each slab's far face, which DFT holds as they are. r²SCAN+rVV10 in our DFT code (PAW, 480 eV, dipole correction) relaxed up to 6 Å on each side of the interface, and the same atoms of each slab alone, for up to three pairs of endings. The values are those of the pair with the highest work of separation less the cost of its two cuts, which is the potential's less what the bare slabs gain in DFT. Band edges are those of the unstrained bulk crystals in HSE06, plus any spin–orbit shift from r²SCAN in VASP, lined up by the atoms' potentials in each slab's middle, and followed to the interface along any field there.", "check_against_measurements": {"summary": "The barriers were compared with published measurements on 249 pairs, whatever face was measured and with a pair's two barriers related by its measured gap, and were 0.45 eV off for electrons and 0.53 for holes (root mean square), with the largest misses on wide gaps. Their differences between two substrates under one metal beat predicting none, though for electrons only narrowly without the gaps of over 5 eV, but those between two metals on one substrate didn't: they were 0.44 eV off against 0.38, though 70% of those measured at 0.2 eV or more had the right sign. The works were compared with those of 62 pairs, mostly from liquid drops on ceramics or glass and then raised by 28% (the median by which the solid metals' calculated surface energies exceed their liquids' measured surface tensions), and were 0.76 J/m² too high on average, most of all on nitrides, SiC and diamond, and their differences were worse than predicting none (1.04 against 0.54 J/m²). The dipole is unchecked. Where two metals' barriers were calculated to differ by 0.65 eV or more, the measured difference was typically a third of that, so a ranking of metals is the calculation's, and may not hold in real contacts. The 25 electron barriers that were calculated at 0.6 eV or less, with 1.5 eV or more for holes, were 0.5 eV too low on average. About a fifth of the library was added after this comparison: most of its magnets, ordered alloys and semimetals, every crystal of over 24 atoms, and those with Pr, Nd or a noble gas. Eleven electron barriers with those metals, seven of them Cr's, were then 0.77 eV off, or 0.43 without Cr on BN, which was 2.2 eV too low. Three more were stopped unfinished.", "properties": {"electron barrier": {"bar": "missed, with an error in a change of substrate of 0.63 eV, against a bar of 0.40 and 1.31 for predicting no change", "least_change_taken_as_resolved": "0.65 eV"}, "hole barrier": {"bar": "missed, with an error in a change of substrate of 0.80 eV, against a bar of 0.40 and 1.71 for predicting no change", "least_change_taken_as_resolved": "0.8 eV"}}, "failed": {"a barrier's change between two metals on one substrate": "an error of 0.44 eV, against a bar of 0.40 and 0.38 for predicting no change", "work of separation": "an error in a change of 1.04 J/m², against a bar of 0.45 and 0.54 for predicting no change"}}, "known_limit": "Against measurements of liquid metals on crystals with a gap, this method's works of separation did worse than predicting no change. They are those of ideal, clean faces, and can be many times the measured ones, above all on diamond, SiC and nitrides. Where our DFT code holds a lanthanide's 4f shell in the core, it uses pslibrary's PAW files with an added f projector. That projector was set by agreement with VASP, so a repeat in VASP isn't wholly independent. Our DFT code often warns that a k-mesh, which is shifted off Γ, lacks the crystal's symmetry. For 107 bulk crystals with that warning, the HSE06 gaps were within 0.1 eV of VASP's. Its effect on the slabs is untested.", "warnings": ["The 4f electrons of Sm are held in the core, as for a trivalent atom, by pslibrary's PAW files with an added f projector that was set by agreement with VASP.", "Nothing tests how far the two crystals would react in time, or whether this interface could be grown. Other faces, endings or oxygen contents can give very different values."], "caution": "Some of these results are doubtful; see the notes after them.", "substrate": {"formula": "LiTaO3", "space_group": "R3c", "lattice_lengths_A": [5.113, 5.113, 13.757], "face": "(11-20)", "cells_in_the_ending": 1, "outer_planes_before_relaxing": "O, O at 0.7 Å, O at 1.0 Å, Li₂Ta₂ at 1.6 Å (the cut goes through a plane of O₃, and leaves it partly filled, with O)", "on_the_relaxed_bare_face": "each element's outermost atom lies at a depth of 0.0 Å for O, 1.1 Å for Ta and 1.3 Å for Li", "hse06_gap_eV": 5.24, "r2scan_rvv10_gap_without_spin_orbit_coupling_eV": 4.32, "spin_orbit_coupling_included": true, "bare_ionisation_energy_eV": 9.05, "bare_electron_affinity_eV": 3.81}, "film": {"formula": "Sm", "space_group": "P6_3/mmc", "lattice_lengths_A": [3.631, 3.631, 11.685], "face": "(0001)", "cells_in_the_ending": 1, "outer_planes_before_relaxing": "Sm, Sm at 2.9 Å", "note": "The lattice lengths are the unstrained crystal's, and the bare levels the strained film's.", "bare_work_function_eV": 3.28}, "fit": "10 cells of Sm(0001) on 3 of LiTaO₃(11-20), with [11-20] along [2-201], in 121.8 Å² and 280 atoms; the film is strained by +4.7% and +1.9% in the plane and −2.0% along its normal", "values": {"electron_barrier_eV": 0.54, "hole_barrier_eV": 4.7, "work_of_separation_J_per_m2": 2.21, "shortest_distance_across_A": 2.25, "interface_dipole_eV": -1.07}, "standard_errors": {"work_of_separation_J_per_m2": 0.05, "electron_barrier_eV": 0.01, "hole_barrier_eV": 0.01, "interface_dipole_eV": 0.36, "shortest_distance_across_A": 0.04}, "definitions": {"electron_barrier_eV": "The substrate's conduction edge less the Fermi level.", "hole_barrier_eV": "The Fermi level less the substrate's valence edge.", "work_of_separation_J_per_m2": "The energy to part the interface into two relaxed slabs, with the film still strained.", "shortest_distance_across_A": "The shortest distance between an atom of the substrate and one of the film.", "interface_dipole_eV": "How far joining raises the film's levels against the substrate's, from where a common vacuum level puts them.", "standard_errors": "Rough allowances for tied endings, a field in a slab, charge in r²SCAN's bands or a semimetal's gap on the k-mesh. They aren't statistical, and leave out the method's own error."}, "search": ["the learned potential PET-MAD, with D3's dispersion, relaxed 32 placings of 2 pairs of endings, and has a work of separation of 2.30 J/m² for this one", "LiTaO₃ ends, before relaxing and in one cell of its face, in O, O at 0.7 Å, O at 1.0 Å, Li₂Ta₂ at 1.6 Å (the cut goes through a plane of O₃, and leaves it partly filled, with O)", "Sm ends, before relaxing and in one cell of its face, in Sm, Sm at 2.9 Å", "the potential has no spin, and was given Y in place of Sm"], "other_endings": ["in the same DFT with LiTaO₃ ending in O₂, O at 0.3 Å, Li₂Ta₂ at 1.0 Å, O₂ at 1.8 Å, which ranks 0.11 J/m² behind: electron barrier 0.52 eV, hole barrier 4.73 eV, dipole −0.36 eV and work of separation 2.12 J/m², with a bare ionisation energy of 8.36 eV for LiTaO₃ and Sm–O nearest across (its joined cell's furthest atom, of O, moved 1.12 Å; less sure, for the start of a reaction or of mixing)", "another pair of endings ties with the first, in this ranking or in the potential's alone, so its values could have come first"], "bonding": "shortest distance across 2.25 Å (Sm–O, the film's atom first); contacts within 1.17 times their covalent radii and 0.7 Å of both atoms' shortest: Sm–O 17.2 per nm² at 2.25–2.64 Å, Sm–Ta 1.6 per nm² at 3.10–3.14 Å", "structure": {"cell_A": [[0.66, 7.446, 0.0], [-16.361, 0.0, 0.0], [0.0, 0.0, 44.8]], "symbols": "O O O Li Li Ta Ta O O O O O O Li Li Ta Ta O O O O O O Li Li Ta Ta O O O O O O Li Li Ta Ta O O O O O O Li Li Ta Ta O O O O O O Li Li Ta Ta O O O O O O Li Li Ta Ta O O O O O O Li Li Ta Ta O O O O O O Li Li Ta Ta O O O O O O Li Li Ta Ta O O O O O O Li Li Ta Ta O O O O O O Li Li Ta Ta O O O O O O Li Li Ta Ta O O O O O O Li Li Ta Ta O O O O O O Li Li Ta Ta O O O O O O Li Li Ta Ta O O O O O O Li Li Ta Ta O O O O O O Li Li Ta Ta O O O O O O Li Li Ta Ta O O O O O O Li Li Ta Ta O O O O O O Li Li Ta Ta O O O O O O Li Li Ta Ta O O O O O O Li Li Ta Ta O O O O O O Li Li Ta Ta O O O Sm Sm Sm Sm Sm Sm Sm Sm Sm Sm Sm Sm Sm Sm Sm Sm Sm Sm Sm Sm Sm Sm Sm Sm Sm Sm Sm Sm Sm Sm Sm Sm Sm Sm Sm Sm Sm Sm Sm Sm", "substrate_atoms": 240, "positions_from_the_learned_potential_A": [[-9.18, 5.27, 7.14], [-9.51, 1.2, 7.63], [-5.87, 3.45, 7.85], [-7.78, 3.71, 8.59], [-8.21, 0.15, 8.55], [-5.03, 5.21, 8.31], [-5.53, 1.62, 8.52], [-5.58, 7.13, 8.44], [-7.51, 1.91, 9.44], [-9.34, 4.67, 9.68], [-6.61, 4.86, 9.99], [-10.25, 1.93, 10.21], [-8.16, 7.15, 10.44], [-10.76, 0.05, 11.28], [-10.6, 3.82, 11.06], [-8.34, 1.63, 11.1], [-8.01, 5.35, 11.11], [-8.36, 3.41, 11.75], [-9.88, 5.7, 12.04], [-6.85, 1.0, 12.1], [-9.6, 1.03, 12.67], [-7.14, 5.7, 12.76], [-5.67, 3.43, 13.02], [-7.82, 3.74, 13.68], [-8.15, 0.02, 13.68], [-5.32, 5.35, 13.68], [-5.65, 1.63, 13.68], [-5.34, 7.15, 14.33], [-7.46, 1.98, 14.58], [-9.25, 4.75, 14.67], [-6.52, 4.75, 15.24], [-10.19, 1.98, 15.32], [-8.07, 7.15, 15.58], [-10.87, 0.02, 16.23], [-10.54, 3.74, 16.23], [-8.38, 1.63, 16.23], [-8.05, 5.35, 16.23], [-8.4, 3.43, 16.89], [-9.86, 5.71, 17.14], [-6.85, 1.03, 17.23], [-9.58, 1.03, 17.79], [-7.13, 5.71, 17.88], [-5.67, 3.43, 18.14], [-7.82, 3.74, 18.79], [-8.15, 0.02, 18.79], [-5.32, 5.35, 18.79], [-5.65, 1.63, 18.79], [-5.34, 7.15, 19.44], [-7.46, 1.98, 19.7], [-9.25, 4.75, 19.78], [-6.52, 4.75, 20.35], [-10.19, 1.98, 20.44], [-8.07, 7.15, 20.69], [-10.87, 0.02, 21.35], [-10.54, 3.74, 21.35], [-8.38, 1.63, 21.35], [-8.05, 5.35, 21.35], [-8.4, 3.43, 22.0], [-9.85, 5.74, 22.32], [-6.84, 1.04, 22.39], [-9.57, 1.05, 22.95], [-7.12, 5.65, 23.04], [-5.55, 3.45, 23.4], [-7.83, 3.78, 23.85], [-8.1, 0.02, 23.76], [-5.3, 5.39, 23.91], [-5.64, 1.6, 23.89], [-5.36, 7.19, 24.58], [-7.41, 2.12, 24.86], [-9.28, 4.87, 25.0], [-6.42, 4.83, 25.64], [-10.25, 1.95, 25.63], [-7.92, 7.25, 25.57], [-11.03, 0.39, 26.52], [-10.38, 3.76, 26.22], [-8.42, 1.7, 26.41], [-8.02, 5.56, 26.35], [-8.55, 3.54, 27.08], [-7.09, 1.05, 27.65], [-7.34, 5.69, 28.21], [-3.73, 5.27, 7.14], [-4.06, 1.2, 7.63], [-0.42, 3.45, 7.85], [-2.33, 3.71, 8.59], [-2.75, 0.15, 8.55], [0.42, 5.21, 8.31], [-0.08, 1.62, 8.52], [-0.13, 7.13, 8.44], [-2.05, 1.91, 9.44], [-3.89, 4.67, 9.68], [-1.15, 4.86, 9.99], [-4.8, 1.93, 10.21], [-2.71, 7.15, 10.44], [-5.3, 0.05, 11.28], [-5.15, 3.82, 11.06], [-2.89, 1.63, 11.1], [-2.56, 5.35, 11.11], [-2.91, 3.41, 11.75], [-4.42, 5.7, 12.04], [-1.4, 1.0, 12.1], [-4.14, 1.03, 12.67], [-1.68, 5.7, 12.76], [-0.22, 3.43, 13.02], [-2.36, 3.74, 13.68], [-2.69, 0.02, 13.68], [0.13, 5.35, 13.68], [-0.2, 1.63, 13.68], [0.12, 7.15, 14.33], [-2.01, 1.98, 14.58], [-3.79, 4.75, 14.67], [-1.07, 4.75, 15.24], [-4.74, 1.98, 15.32], [-2.61, 7.15, 15.58], [-5.42, 0.02, 16.23], [-5.09, 3.74, 16.23], [-2.92, 1.63, 16.23], [-2.59, 5.35, 16.23], [-2.94, 3.43, 16.89], [-4.41, 5.71, 17.14], [-1.4, 1.03, 17.23], [-4.12, 1.03, 17.79], [-1.68, 5.71, 17.88], [-0.22, 3.43, 18.14], [-2.36, 3.74, 18.79], [-2.69, 0.02, 18.79], [0.13, 5.35, 18.79], [-0.2, 1.63, 18.79], [0.12, 7.15, 19.44], [-2.01, 1.98, 19.7], [-3.79, 4.75, 19.78], [-1.07, 4.75, 20.35], [-4.74, 1.98, 20.44], [-2.61, 7.15, 20.69], [-5.42, 0.02, 21.35], [-5.09, 3.74, 21.35], [-2.92, 1.63, 21.35], [-2.59, 5.35, 21.35], [-2.94, 3.43, 22.0], [-4.39, 5.74, 22.3], [-1.41, 0.99, 22.39], [-4.09, 1.03, 22.95], [-1.69, 5.71, 23.03], [-0.22, 3.39, 23.3], [-2.38, 3.74, 23.94], [-2.64, 0.06, 23.88], [0.06, 5.33, 23.9], [-0.23, 1.57, 23.88], [0.09, 7.11, 24.59], [-2.02, 1.89, 24.95], [-3.77, 4.92, 25.04], [-1.07, 4.69, 25.46], [-4.75, 1.79, 25.66], [-2.32, 7.12, 26.49], [-5.66, 0.2, 26.43], [-5.02, 3.65, 26.09], [-2.99, 1.66, 26.63], [-2.54, 5.19, 26.63], [-3.44, 3.52, 27.26], [-1.46, 1.56, 27.9], [-1.15, 4.98, 28.1], [-14.63, 5.27, 7.14], [-14.96, 1.2, 7.63], [-11.33, 3.45, 7.85], [-13.24, 3.71, 8.59], [-13.66, 0.15, 8.55], [-10.48, 5.21, 8.31], [-10.98, 1.62, 8.52], [-11.03, 7.13, 8.44], [-12.96, 1.91, 9.44], [-14.79, 4.67, 9.68], [-12.06, 4.86, 9.99], [-15.7, 1.93, 10.21], [-13.62, 7.15, 10.44], [-16.21, 0.05, 11.28], [0.31, 3.82, 11.06], [-13.8, 1.63, 11.1], [-13.47, 5.35, 11.11], [-13.81, 3.41, 11.75], [-15.33, 5.7, 12.04], [-12.31, 1.0, 12.1], [-15.05, 1.03, 12.67], [-12.59, 5.7, 12.76], [-11.12, 3.43, 13.02], [-13.27, 3.74, 13.68], [-13.6, 0.02, 13.68], [-10.77, 5.35, 13.68], [-11.1, 1.63, 13.68], [-10.79, 7.15, 14.33], [-12.92, 1.98, 14.58], [-14.7, 4.75, 14.67], [-11.97, 4.75, 15.24], [-15.64, 1.98, 15.32], [-13.52, 7.15, 15.58], [-16.33, 0.02, 16.23], [-16.0, 3.74, 16.23], [-13.83, 1.63, 16.23], [-13.5, 5.35, 16.23], [-13.85, 3.43, 16.89], [-15.31, 5.71, 17.14], [-12.3, 1.03, 17.23], [-15.03, 1.03, 17.79], [-12.59, 5.71, 17.88], [-11.12, 3.43, 18.14], [-13.27, 3.74, 18.79], [-13.6, 0.02, 18.79], [-10.77, 5.35, 18.79], [-11.1, 1.63, 18.79], [-10.79, 7.15, 19.44], [-12.92, 1.98, 19.7], [-14.7, 4.75, 19.78], [-11.97, 4.75, 20.35], [-15.64, 1.98, 20.44], [-13.52, 7.15, 20.69], [-16.33, 0.02, 21.35], [-16.0, 3.74, 21.35], [-13.83, 1.63, 21.35], [-13.5, 5.35, 21.35], [-13.85, 3.43, 22.0], [-15.3, 5.69, 22.31], [-12.3, 1.03, 22.39], [-15.02, 1.02, 22.96], [-12.62, 5.69, 23.07], [-11.12, 3.45, 23.35], [-13.32, 3.69, 23.84], [-13.61, 0.01, 23.9], [-10.82, 5.4, 23.89], [-11.12, 1.6, 23.88], [-10.85, 7.18, 24.62], [-12.96, 1.99, 24.87], [-14.75, 4.69, 25.0], [-11.92, 4.68, 25.62], [-15.74, 1.82, 25.64], [-13.44, 7.07, 25.97], [-0.31, 0.2, 26.44], [0.27, 3.59, 26.25], [-13.93, 1.57, 26.43], [-13.53, 5.23, 26.4], [-14.25, 3.34, 27.31], [-12.45, 1.18, 27.68], [-13.04, 5.25, 28.33], [-4.23, 7.42, 37.66], [-2.08, 7.14, 34.93], [-3.35, 5.4, 32.1], [-2.04, 7.09, 29.02], [-7.97, 2.21, 37.66], [-5.82, 1.93, 34.93], [-7.05, 0.05, 32.05], [-5.69, 1.65, 29.26], [-4.56, 3.69, 37.66], [-2.41, 3.42, 34.93], [-3.6, 1.63, 32.1], [-2.33, 3.41, 29.33], [-7.64, 5.93, 37.66], [-5.49, 5.65, 34.93], [-6.71, 3.79, 31.99], [-5.35, 5.46, 29.21], [-11.37, 0.72, 37.66], [-9.22, 0.44, 34.93], [-9.85, 6.07, 32.03], [-8.85, 0.12, 29.28], [-14.45, 2.95, 37.66], [-12.3, 2.68, 34.93], [-13.59, 1.03, 32.03], [-12.54, 3.05, 29.01], [-11.04, 4.44, 37.66], [-8.89, 4.17, 34.93], [-10.24, 2.33, 31.94], [-8.8, 4.12, 29.22], [-14.12, 6.67, 37.66], [-11.97, 6.4, 34.93], [-13.24, 4.74, 32.12], [-11.86, 6.89, 29.12], [-1.49, 1.46, 37.66], [-15.7, 1.19, 34.93], [0.04, 6.93, 32.01], [-16.02, 1.32, 29.34], [-1.16, 5.18, 37.66], [-15.37, 4.91, 34.93], [-0.2, 3.22, 32.07], [-15.48, 5.08, 29.11]], "relaxed_positions_A": [[-9.18, 5.27, 7.14], [-9.51, 1.2, 7.63], [-5.87, 3.45, 7.85], [-7.78, 3.71, 8.59], [-8.21, 0.15, 8.55], [-5.03, 5.21, 8.31], [-5.53, 1.62, 8.52], [-5.58, 7.13, 8.44], [-7.51, 1.91, 9.44], [-9.34, 4.67, 9.68], [-6.61, 4.86, 9.99], [-10.25, 1.93, 10.21], [-8.16, 7.15, 10.44], [-10.76, 0.05, 11.28], [-10.6, 3.82, 11.06], [-8.34, 1.63, 11.1], [-8.01, 5.35, 11.11], [-8.36, 3.41, 11.75], [-9.88, 5.7, 12.04], [-6.85, 1.0, 12.1], [-9.6, 1.03, 12.67], [-7.14, 5.7, 12.76], [-5.67, 3.43, 13.02], [-7.82, 3.74, 13.68], [-8.15, 0.02, 13.68], [-5.32, 5.35, 13.68], [-5.65, 1.63, 13.68], [-5.34, 7.15, 14.33], [-7.46, 1.98, 14.58], [-9.25, 4.75, 14.67], [-6.52, 4.75, 15.24], [-10.19, 1.98, 15.32], [-8.07, 7.15, 15.58], [-10.87, 0.02, 16.23], [-10.54, 3.74, 16.23], [-8.38, 1.63, 16.23], [-8.05, 5.35, 16.23], [-8.4, 3.43, 16.89], [-9.86, 5.71, 17.14], [-6.85, 1.03, 17.23], [-9.58, 1.03, 17.79], [-7.13, 5.71, 17.88], [-5.67, 3.43, 18.14], [-7.82, 3.74, 18.79], [-8.15, 0.02, 18.79], [-5.32, 5.35, 18.79], [-5.65, 1.63, 18.79], [-5.34, 7.15, 19.44], [-7.46, 1.98, 19.7], [-9.25, 4.75, 19.78], [-6.52, 4.75, 20.35], [-10.19, 1.98, 20.44], [-8.07, 7.15, 20.69], [-10.87, 0.02, 21.35], [-10.54, 3.74, 21.35], [-8.38, 1.63, 21.35], [-8.05, 5.35, 21.35], [-8.4, 3.43, 22.0], [-9.83, 5.69, 22.3], [-6.83, 1.04, 22.34], [-9.58, 1.05, 22.9], [-7.12, 5.69, 23.02], [-5.57, 3.45, 23.33], [-7.86, 3.78, 23.9], [-8.18, 0.07, 23.87], [-5.31, 5.39, 23.91], [-5.65, 1.61, 23.89], [-5.36, 7.18, 24.6], [-7.44, 2.03, 24.77], [-9.28, 4.84, 25.0], [-6.46, 4.75, 25.53], [-10.16, 2.05, 25.57], [-8.03, 7.27, 25.77], [-10.85, 0.38, 26.42], [-10.46, 3.86, 26.3], [-8.35, 1.82, 26.46], [-8.0, 5.53, 26.38], [-8.4, 3.57, 27.15], [-7.07, 1.09, 27.65], [-7.34, 5.83, 28.17], [-3.73, 5.27, 7.14], [-4.06, 1.2, 7.63], [-0.42, 3.45, 7.85], [-2.33, 3.71, 8.59], [-2.75, 0.15, 8.55], [0.42, 5.21, 8.31], [-0.08, 1.62, 8.52], [-0.13, 7.13, 8.44], [-2.05, 1.91, 9.44], [-3.89, 4.67, 9.68], [-1.15, 4.86, 9.99], [-4.8, 1.93, 10.21], [-2.71, 7.15, 10.44], [-5.3, 0.05, 11.28], [-5.15, 3.82, 11.06], [-2.89, 1.63, 11.1], [-2.56, 5.35, 11.11], [-2.91, 3.41, 11.75], [-4.42, 5.7, 12.04], [-1.4, 1.0, 12.1], [-4.14, 1.03, 12.67], [-1.68, 5.7, 12.76], [-0.22, 3.43, 13.02], [-2.36, 3.74, 13.68], [-2.69, 0.02, 13.68], [0.13, 5.35, 13.68], [-0.2, 1.63, 13.68], [0.12, 7.15, 14.33], [-2.01, 1.98, 14.58], [-3.79, 4.75, 14.67], [-1.07, 4.75, 15.24], [-4.74, 1.98, 15.32], [-2.61, 7.15, 15.58], [-5.42, 0.02, 16.23], [-5.09, 3.74, 16.23], [-2.92, 1.63, 16.23], [-2.59, 5.35, 16.23], [-2.94, 3.43, 16.89], [-4.41, 5.71, 17.14], [-1.4, 1.03, 17.23], [-4.12, 1.03, 17.79], [-1.68, 5.71, 17.88], [-0.22, 3.43, 18.14], [-2.36, 3.74, 18.79], [-2.69, 0.02, 18.79], [0.13, 5.35, 18.79], [-0.2, 1.63, 18.79], [0.12, 7.15, 19.44], [-2.01, 1.98, 19.7], [-3.79, 4.75, 19.78], [-1.07, 4.75, 20.35], [-4.74, 1.98, 20.44], [-2.61, 7.15, 20.69], [-5.42, 0.02, 21.35], [-5.09, 3.74, 21.35], [-2.92, 1.63, 21.35], [-2.59, 5.35, 21.35], [-2.94, 3.43, 22.0], [-4.4, 5.73, 22.28], [-1.42, 1.01, 22.32], [-4.12, 1.01, 22.92], [-1.69, 5.65, 23.0], [-0.22, 3.39, 23.25], [-2.3, 3.76, 23.89], [-2.6, 0.02, 23.85], [0.17, 5.3, 23.92], [-0.2, 1.59, 23.9], [0.02, 7.1, 24.49], [-2.02, 1.88, 24.84], [-3.78, 4.93, 25.03], [-1.01, 4.64, 25.45], [-4.75, 1.87, 25.63], [-2.22, 7.14, 26.35], [-5.61, 0.25, 26.49], [-5.02, 3.7, 26.18], [-2.94, 1.75, 26.55], [-2.47, 5.23, 26.56], [-3.37, 3.54, 27.21], [-1.47, 1.61, 27.81], [-1.18, 4.97, 28.06], [-14.63, 5.27, 7.14], [-14.96, 1.2, 7.63], [-11.33, 3.45, 7.85], [-13.24, 3.71, 8.59], [-13.66, 0.15, 8.55], [-10.48, 5.21, 8.31], [-10.98, 1.62, 8.52], [-11.03, 7.13, 8.44], [-12.96, 1.91, 9.44], [-14.79, 4.67, 9.68], [-12.06, 4.86, 9.99], [-15.7, 1.93, 10.21], [-13.62, 7.15, 10.44], [-16.21, 0.05, 11.28], [0.31, 3.82, 11.06], [-13.8, 1.63, 11.1], [-13.47, 5.35, 11.11], [-13.81, 3.41, 11.75], [-15.33, 5.7, 12.04], [-12.31, 1.0, 12.1], [-15.05, 1.03, 12.67], [-12.59, 5.7, 12.76], [-11.12, 3.43, 13.02], [-13.27, 3.74, 13.68], [-13.6, 0.02, 13.68], [-10.77, 5.35, 13.68], [-11.1, 1.63, 13.68], [-10.79, 7.15, 14.33], [-12.92, 1.98, 14.58], [-14.7, 4.75, 14.67], [-11.97, 4.75, 15.24], [-15.64, 1.98, 15.32], [-13.52, 7.15, 15.58], [-16.33, 0.02, 16.23], [-16.0, 3.74, 16.23], [-13.83, 1.63, 16.23], [-13.5, 5.35, 16.23], [-13.85, 3.43, 16.89], [-15.31, 5.71, 17.14], [-12.3, 1.03, 17.23], [-15.03, 1.03, 17.79], [-12.59, 5.71, 17.88], [-11.12, 3.43, 18.14], [-13.27, 3.74, 18.79], [-13.6, 0.02, 18.79], [-10.77, 5.35, 18.79], [-11.1, 1.63, 18.79], [-10.79, 7.15, 19.44], [-12.92, 1.98, 19.7], [-14.7, 4.75, 19.78], [-11.97, 4.75, 20.35], [-15.64, 1.98, 20.44], [-13.52, 7.15, 20.69], [-16.33, 0.02, 21.35], [-16.0, 3.74, 21.35], [-13.83, 1.63, 21.35], [-13.5, 5.35, 21.35], [-13.85, 3.43, 22.0], [-15.29, 5.68, 22.26], [-12.3, 1.04, 22.35], [-15.05, 1.03, 22.86], [-12.55, 5.74, 22.97], [-11.11, 3.45, 23.27], [-13.3, 3.67, 24.05], [-13.57, 0.09, 23.68], [-10.83, 5.39, 23.93], [-11.12, 1.66, 23.92], [-10.75, 7.17, 24.59], [-12.88, 1.91, 24.88], [-14.71, 4.67, 24.97], [-11.99, 4.74, 25.5], [-15.7, 1.81, 25.58], [-13.74, 7.13, 25.25], [-0.37, 0.15, 26.33], [0.53, 3.57, 26.27], [-13.85, 1.15, 26.46], [-13.5, 5.64, 26.41], [-14.5, 2.51, 27.75], [-12.2, 1.18, 27.54], [-13.14, 4.96, 28.25], [-4.16, 7.51, 37.77], [-2.01, 7.23, 35.03], [-3.26, 5.47, 32.23], [-2.07, 7.16, 28.94], [-7.89, 2.29, 37.77], [-5.74, 2.02, 35.03], [-6.98, 0.13, 32.17], [-5.68, 1.73, 29.37], [-4.49, 3.78, 37.77], [-2.34, 3.51, 35.03], [-3.54, 1.64, 32.21], [-2.33, 3.47, 29.44], [-7.56, 6.02, 37.77], [-5.41, 5.74, 35.03], [-6.63, 3.86, 32.12], [-5.37, 5.64, 29.35], [-11.3, 0.8, 37.77], [-9.14, 0.53, 35.03], [-9.82, 6.16, 32.12], [-8.91, 0.3, 29.36], [-14.37, 3.04, 37.77], [-12.22, 2.76, 35.03], [-13.46, 0.99, 32.08], [-12.44, 2.88, 28.99], [-10.96, 4.53, 37.77], [-8.81, 4.25, 35.03], [-10.14, 2.41, 32.12], [-8.85, 4.27, 29.33], [-14.04, 6.76, 37.77], [-11.89, 6.49, 35.03], [-13.1, 4.72, 32.18], [-11.82, 6.72, 28.94], [-1.41, 1.55, 37.77], [-15.62, 1.27, 35.03], [0.14, 6.94, 32.09], [-15.86, 1.37, 29.24], [-1.08, 5.27, 37.77], [-15.29, 5.0, 35.03], [-0.1, 3.27, 32.14], [-15.42, 5.13, 29.05]], "largest_force_eV_per_A": 0.06}, "notes_on_the_results": {"warnings": ["LiTaO₃'s bare levels, and so the dipole, are those of its partly filled plane, and may be far from a real surface's. So may the line-up, where the crystals hardly bond.", "The joined cell has rearranged, moving an atom of O in LiTaO₃ by 1.3 Å, and another search could end elsewhere.", "The crystals have begun to react or mix, and the values include that. These atoms have lost at least half of their shortest bonds to their own crystal, and are bonded to the other: 1 O of LiTaO₃ (from Ta to Sm)."]}, "run_times": ["structure search with the learned potential PET-MAD and D3 (280 atoms): 712 s on 16 vCPUs (Intel Xeon).", "r²SCAN+rVV10 potentials and edges of a bulk crystal in our DFT code (10 atoms): 17 s on 16 vCPUs (Intel Xeon).", "HSE06 band edges of a bulk crystal in our DFT code (10 atoms): 10 s on 16 vCPUs (AMD EPYC).", "r²SCAN+rVV10 relaxation of a slab in our DFT code, 5 runs (240 to 280 atoms): 240 to 3,729 s each on 16 vCPUs (AMD EPYC, Intel Xeon).", "r²SCAN+rVV10 single point of a slab in our DFT code, 2 runs (280 atoms): 225 to 253 s each on 60 vCPUs (AMD EPYC, Intel Xeon).", "r²SCAN+rVV10 single point of a slab in our DFT code, 2 runs (240 atoms): 200 to 275 s each on 16 vCPUs (AMD EPYC).", "r²SCAN+rVV10 relaxation of a slab in our DFT code (40 atoms): 276 s on 16 vCPUs (AMD EPYC).", "r²SCAN+rVV10 single point of a slab in our DFT code (40 atoms): 101 s on 16 vCPUs (AMD EPYC)."]}